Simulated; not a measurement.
{"formula": "Sr4Au5Ge3", "space_group": "Cm", "property": "Bader charges", "method": {"name": "r²SCAN, with Bader's analysis of the density", "program": "our DFT code", "known_error": "In our tests on over 100 crystals, our DFT code's and VASP's mean charges of an element differed by 0.01 e in the median, and by about 0.3 e at most, in perchlorates, where our DFT code's match a calculation with all the electrons."}, "notes": ["Sites are numbered by element in the order of the structure's list, and are given only where an element's atoms differ by 0.05 e or more.", "A Bader charge is not an oxidation state: in a salt it's usually smaller, and in an alloy it also counts how the atoms share the space.", "Our own script averages the atoms' charges, and gives any maximum of the density on a bond between two like atoms of a non-metal or metalloid to those atoms.", "Electrons between the atoms, as in an electride, count as an atom's unless the density has a maximum there.", "The values leave out spin–orbit coupling."], "values": {"mean_charges_e": {"Sr": 1.42, "Au": -0.9, "Ge": -0.39}, "charges_of_unlike_sites_e": {"Au1": -0.84, "Au2": -0.96, "Au3": -0.96, "Au4": -0.83, "Au5": -0.91, "Ge1": -0.44, "Ge2": -0.38, "Ge3": -0.34}, "mean_basin_volumes_Å3": {"Sr": 18.5, "Au": 28.4, "Ge": 23.5}}, "structure": {"cell": {"a": 11.112, "b": 4.656, "c": 11.078, "beta": 92.21}, "sites": [["Sr", "2a", 0, 0, 0], ["Sr", "2a", 0.1992, 0, 0.2916], ["Sr", "2a", 0.4849, 0, 0.5059], ["Sr", "2a", 0.701, 0, 0.7837], ["Au", "2a", 0.1954, 0, 0.5867], ["Au", "2a", 0.2877, 0, 0.994], ["Au", "2a", 0.4995, 0, 0.2097], ["Au", "2a", 0.7839, 0, 0.4807], ["Au", "2a", 0.9791, 0, 0.7172], ["Ge", "2a", 0.4054, 0, 0.7901], ["Ge", "2a", 0.7201, 0, 0.0939], ["Ge", "2a", 0.8994, 0, 0.2701]], "relaxed_in": "r²SCAN", "starting_structure": "a guess, made by putting other elements into another crystal's structure, and relaxing or resizing it with learned potentials"}, "ground_state": {"method": "r²SCAN", "program": "our DFT code", "energy_above_hull_meV_per_atom": 5, "magnetic_order": "none"}, "run_times": {"this_property": ["Our DFT code, r²SCAN single point with Bader charges (12 atoms, 384 k-points): 35 s on 16 vCPUs (AMD EPYC)."]}}